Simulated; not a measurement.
{"formula": "La3ScS6", "space_group": "Pnnm", "property": "band gap", "method": {"name": "HSE06, without phonons or spin–orbit coupling, but for the values that name the coupling", "program": "dft", "known_error": "In our tests on 150 semiconductors to which it gave 1 to 4 eV, HSE06 missed the measured gap by 0.3 eV on average, and was up to about 1 eV too narrow in ionic ones."}, "caution": "The crystal's structure or ground state is in some doubt; see the notes after the results.", "values": {"band_gap_eV": 1.32, "gap_type": "direct", "valence_top_at": "Γ", "conduction_bottom_at": "Γ", "least_direct_gap_eV": 1.32, "band_gap_with_spin_orbit_eV": 1.31}, "structure": {"cell": {"a": 14.071, "b": 16.805, "c": 4.009}, "sites": [["La", "4g", 0.2466, 0.1012, 0], ["La", "4g", 0.3177, 0.8511, 0], ["La", "4g", 0.453, 0.2834, 0], ["Sc", "2a", 0, 0, 0], ["Sc", "2c", 0, 0.5, 0], ["S", "4g", 0.1046, 0.2468, 0], ["S", "4g", 0.1221, 0.894, 0], ["S", "4g", 0.1818, 0.4794, 0], ["S", "4g", 0.1851, 0.7111, 0], ["S", "4g", 0.4118, 0.5741, 0], ["S", "4g", 0.4791, 0.1008, 0]], "relaxed_in": "r²SCAN", "starting_structure": "a guess, made by putting other elements into another crystal's structure, and relaxing or resizing it with learned potentials"}, "ground_state": {"method": "r²SCAN", "program": "dft", "energy_above_hull_meV_per_atom": 2, "band_gap_eV": 0.89, "magnetic_order": "none"}, "notes_on_the_results": {"notes": ["The gap with spin–orbit coupling is HSE06's, less the 0.01 eV that the coupling takes from the gap in r²SCAN on this structure.", "The remaining notes are on the crystal's structure and ground state.", "Learned potentials relaxed some other structures of this formula and put them higher, and DFT didn't calculate them, so one may still be lower."]}, "run_times": {"this_property": ["HSE06 single point with band energies (40 atoms, 6 k-points, bands at 3 k-points): 41 s on 32 vCPUs (AMD EPYC).", "r²SCAN+SOC single point with band energies (40 atoms, 20 k-points, with a search for the band edges over many further k-points): 79 s on 16 vCPUs (AMD EPYC).", "Together these used 43 vCPU-minutes.", "Of these, the runs added for a study of the band edges with spin–orbit coupling (methods run: r²SCAN+SOC) used 21 vCPU-minutes.", "A calculation may also rest on runs that weren't added for it."]}}